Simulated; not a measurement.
{"material": "P-3m1 MgBr₂(0001) on P-3m1 CaZn₂P₂(0001)", "family": "junctions of semiconductors and insulators", "design": {"substrate": "CaZn2P2", "film": "MgBr2", "fit": 1}, "method": "One abrupt interface between two stoichiometric slabs in vacuum, at 0 K, with the film strained to the substrate. Indices are on the axes of each space group's standard setting. Each crystal was relaxed beforehand in r²SCAN+rVV10 in VASP. The learned potential PET-MAD ranked its faces and endings, and with D3 chose the arrangement, and but for magnetic metals and some other magnets set the film's thinning and inner displacements and each slab's far face, which DFT holds as they are. r²SCAN+rVV10 in our DFT code (PAW, 480 eV, dipole correction) relaxed up to 6 Å on each side of the interface, and the same atoms of each slab alone, for up to three pairs of endings. The values are those of the pair with the highest work of separation less the cost of its two cuts, which is the potential's less what the bare slabs gain in DFT. Band edges are those of the unstrained bulk crystals in HSE06, plus any spin–orbit shift from r²SCAN in VASP, lined up by the atoms' potentials in each slab's middle, and followed to the interface along any field there.", "check_against_measurements": {"summary": "The valence offsets were compared with published measurements on 103 pairs, whatever face was measured, and the conduction offsets on 40, many of them derived from measured gaps. They were 0.91 and 0.93 eV off (root mean square). Half of the valence offsets were within 0.38 eV, but 19 missed by over 1 eV, and the worst by 3.9 eV. Sorted afterwards, those with a face that is said to be made neutral by a partly filled plane, or with a warning of a field, did no better than predicting no change, and those with a gap of over 6 eV were about 1.2 eV off. The work and the dipole are unchecked. About a fifth of the library was added after this comparison: most of its magnets, ordered alloys and semimetals, every crystal of over 24 atoms, and those with Pr, Nd or a noble gas.", "properties": {"valence offset": {"bar": "missed, with a mean error in a change of 0.92 eV, against a bar of 0.35 and 1.76 for predicting no change", "least_change_taken_as_resolved": "0.95 eV"}, "conduction offset": {"bar": "missed, with a mean error in a change of 0.70 eV, against a bar of 0.35 and 1.42 for predicting no change", "least_change_taken_as_resolved": "0.95 eV"}}}, "warnings": ["Nothing tests how far the two crystals would react in time, or whether this interface could be grown. Other faces, endings or oxygen contents can give very different values."], "substrate": {"formula": "CaZn2P2", "space_group": "P-3m1", "lattice_lengths_A": [4.004, 4.004, 6.79], "face": "(0001)", "cells_in_the_ending": 1, "outer_planes_before_relaxing": "Zn, P at 0.7 Å, Ca at 2.5 Å", "on_the_relaxed_bare_face": "each element's outermost atom lies at a depth of 0.0 Å for Zn, 0.4 Å for P and 2.3 Å for Ca", "hse06_gap_eV": 1.5, "r2scan_rvv10_gap_without_spin_orbit_coupling_eV": 1.08, "spin_orbit_coupling_included": true, "bare_ionisation_energy_eV": 4.83, "bare_electron_affinity_eV": 3.33}, "film": {"formula": "MgBr2", "space_group": "P-3m1", "lattice_lengths_A": [3.824, 3.824, 6.25], "face": "(0001)", "cells_in_the_ending": 1, "outer_planes_before_relaxing": "Br, Mg at 1.5 Å, Br at 3.0 Å", "on_the_relaxed_bare_face": "each element's outermost atom lies at a depth of 0.0 Å for Br and 1.4 Å for Mg", "note": "The lattice lengths are the unstrained crystal's, and the bare levels the strained film's.", "hse06_gap_eV": 5.46, "r2scan_rvv10_gap_without_spin_orbit_coupling_eV": 5.14, "spin_orbit_coupling_included": true, "bare_ionisation_energy_eV": 7.96, "bare_electron_affinity_eV": 2.5}, "fit": "1 cell of MgBr₂(0001) on 1 of CaZn₂P₂(0001), with [2-1-10] along [11-20], in 13.9 Å² and 29 atoms; the film is strained by +4.7% and +4.7% in the plane and −3.1% along its normal", "values": {"valence_offset_eV": -4.03, "conduction_offset_eV": -0.07, "work_of_separation_J_per_m2": 0.29, "shortest_distance_across_A": 3.04, "interface_dipole_eV": -0.9, "alignment": "between types I and II, as the two conduction edges are nearly level"}, "standard_errors": {}, "definitions": {"valence_offset_eV": "The film's valence edge less the substrate's.", "conduction_offset_eV": "The film's conduction edge less the substrate's.", "work_of_separation_J_per_m2": "The energy to part the interface into two relaxed slabs, with the film still strained.", "shortest_distance_across_A": "The shortest distance between an atom of the substrate and one of the film.", "interface_dipole_eV": "How far joining raises the film's levels against the substrate's, from where a common vacuum level puts them."}, "search": ["the learned potential PET-MAD, with D3's dispersion, relaxed 32 placings, and has a work of separation of 0.47 J/m² for this one", "CaZn₂P₂ ends, before relaxing and in one cell of its face, in Zn, P at 0.7 Å, Ca at 2.5 Å", "MgBr₂ ends, before relaxing and in one cell of its face, in Br, Mg at 1.5 Å, Br at 3.0 Å"], "other_endings": [], "bonding": "shortest distance across 3.04 Å (Br–Zn, the film's atom first); contacts within 1.17 times their covalent radii and 0.7 Å of both atoms' shortest: none", "structure": {"cell_A": [[4.004, 0.0, 0.0], [-2.002, 3.467, 0.0], [0.0, 0.0, 56.0]], "symbols": "Zn P Ca P Zn Zn P Ca P Zn Zn P Ca P Zn Zn P Ca P Zn Br Mg Br Br Mg Br Br Mg Br", "substrate_atoms": 20, "positions_from_the_learned_potential_A": [[2.0, 1.16, 6.6], [-0.0, 2.31, 6.95], [2.0, 3.47, 8.87], [2.0, 1.16, 10.64], [0.0, 2.31, 11.33], [2.0, 1.16, 13.14], [0.0, 2.31, 13.85], [0.0, 0.0, 15.63], [2.0, 1.16, 17.42], [0.0, 2.31, 18.12], [2.0, 1.16, 19.93], [0.0, 2.31, 20.64], [0.0, 0.0, 22.42], [2.0, 1.16, 24.21], [0.0, 2.31, 24.91], [2.0, 1.16, 26.72], [-0.0, 2.31, 27.41], [2.0, 3.47, 29.21], [2.0, 1.16, 31.02], [-0.0, 2.31, 31.49], [2.0, 1.15, 49.4], [2.0, 3.46, 47.96], [0.0, 2.3, 46.53], [2.01, 1.15, 43.29], [-1.99, 3.46, 41.86], [0.01, 2.31, 40.43], [2.01, 1.15, 37.23], [0.01, 0.0, 35.85], [0.01, 2.31, 34.38]], "relaxed_positions_A": [[2.0, 1.16, 6.6], [-0.0, 2.31, 6.95], [2.0, 3.47, 8.87], [2.0, 1.16, 10.64], [0.0, 2.31, 11.33], [2.0, 1.16, 13.14], [0.0, 2.31, 13.85], [0.0, 0.0, 15.63], [2.0, 1.16, 17.42], [0.0, 2.31, 18.12], [2.0, 1.16, 19.93], [0.0, 2.31, 20.64], [0.0, 0.0, 22.42], [2.0, 1.16, 24.21], [0.0, 2.31, 24.91], [2.0, 1.16, 26.72], [0.0, 2.31, 27.42], [2.0, 3.47, 29.19], [2.0, 1.16, 31.07], [0.0, 2.31, 31.46], [2.0, 1.15, 49.51], [2.0, 3.46, 48.07], [0.0, 2.31, 46.63], [2.01, 1.15, 43.4], [-1.99, 3.46, 41.96], [0.01, 2.31, 40.53], [2.01, 1.15, 37.35], [0.01, -0.0, 35.92], [0.01, 2.31, 34.5]], "largest_force_eV_per_A": 0.028}, "run_times": ["structure search with the learned potential PET-MAD and D3 (29 atoms): 65 s on 16 vCPUs (AMD EPYC).", "r²SCAN+rVV10 potentials and edges of a bulk crystal in our DFT code, 2 runs (3 to 5 atoms): 4 to 6 s each on 16 vCPUs (AMD EPYC).", "HSE06 band edges of a bulk crystal in our DFT code, 2 runs (3 to 5 atoms): 5 to 8 s each on 16 vCPUs (AMD EPYC).", "r²SCAN+rVV10 relaxation of a slab in our DFT code, 3 runs (9 to 29 atoms): 15 to 48 s each on 16 vCPUs (AMD EPYC).", "r²SCAN+rVV10 single point of a slab in our DFT code, 3 runs (9 to 29 atoms): 6 to 15 s each on 16 vCPUs (AMD EPYC)."]}